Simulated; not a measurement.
{"reaction": "HfCp2Cl2 + Si(NH2)3 → HfCp2Cl + SiCl(NH2)3", "site": "Si(NH2)3 stands for a K centre, which is a threefold Si with an unpaired electron. The surface is silicon nitride.", "what": "Abstraction. It breaks Hf–Cl, and makes Si–Cl.", "abbreviations": {"Cp": "cyclopentadienyl, C5H5"}, "about": "In area-selective deposition, unwanted growth often starts at a few sites or flaws of the surface that should stay bare. This is one first reaction at such a site, of a precursor, a fragment of one, an inhibitor, a co-reactant or a by-product. The second reactant is a small molecule that stands for one site of a surface, and its other groups only cap the bonds that would go on into the solid. It's free in the gas, so it lacks the solid's stiffness, crowding and neighbouring sites, and a cap that bends round and binds can set a value or a trend. Each molecule is taken as a monomer, though some dimerise, as many of Al's do. The entropies and rates are those of two free molecules, so they don't give a chance of sticking to a surface. The reaction was listed by rule, so the same pair may react faster in another way, and its molecules may never have been made. A complex may be held by a cap, and needn't be the lowest. Formulas show which atoms were joined at the start, and no multiple bonds.", "method": {"program": "PySCF 2.15.1, in Gaussian basis sets with density fitting. Elements beyond Kr have scalar-relativistic core potentials, and lighter ones no relativity.", "search": "The learned potential OrbMol-v2 searched each molecule's shapes, conformers and spins. It sought the path from random guesses with the bonds half made, and by drawing the free molecules together, and followed each saddle down on both sides. Isomers of one complex are taken to interconvert freely.", "structures": "The lowest few forms of each molecule and the lowest path's saddles were relaxed in ωB97X-D3(BJ), in def2-TZVP with def2-SVP on C and H. So were that path's intermediates, and the reactants' complex and the deepest one where the potential binds them by over 34 kJ/mol, in one whole spin. That functional also gave the harmonic vibrations (by finite differences), the dipoles, the Mayer bond orders and the Hirshfeld charges, whose free atoms are spherical, spin-restricted Hartree–Fock ones.", "energies": "Single points on those structures in def2-TZVPD, with no counterpoise correction. ωB97M-V is the main method, and each molecule has the spin that is lowest in it. Open shells are unrestricted, and so is a singlet saddle, pair's complex or molecule with a partly filled d shell, where ωB97X-D3(BJ) finds that lower. Those states were tested for stability only in that functional, from which the others start. The d⁰ molecules of Cr, Ru and Os were tested too, unless a doubt says otherwise, but are taken as open shells only where all four functionals prefer that by 8 kJ/mol or more, since exact exchange favours it. Other singlet molecules are restricted and untested. r²SCAN has no exact exchange, and usually puts barriers too low. Spin–orbit coupling is left out, but for the levels of free O, OH and halogen atoms, which are from separate first-order PBE0 runs in our DFT code.", "thermal_terms": "Ideal gases at 1 bar, of rigid rotors with unscaled harmonic vibrations, each in one conformer. The entropy of modes under about 100 cm⁻¹ is damped by Grimme's formula. All the methods share these terms.", "rates": "Transition-state theory from the free reactants over each saddle, with Eckart's tunnelling. That is in series with their meeting, as hard spheres 5 Å across, and with the products' parting, by detailed balance with such a meeting (or for a single product, with its falling apart at kT/h). They're forward rates, in the limit of high pressure, with any complex in a steady state. An error of 10 kJ/mol changes one eightfold at 300 °C. The shared entropies' error can be tenfold too, and isn't in the spread."}, "known_errors": ["Against measurements on small molecules, ωB97M-V missed three of our five marks. Its reaction enthalpies are off by 7 kJ/mol on average (8%) in 27 cases with no transition metal, which passed, and by 20 (24%) in 14 with one, which missed. Its 16 rates of abstraction are off threefold on average, which passed. Its 12 other rates are off twentyfold, and their changes between like cases by 106%, which missed. The worst are its only two of transition metals: Ti(NMe2)4 with NH3 is ten million times too slow, for no known reason, and Fe(CO)4 with H2, which changes spin, 20,000 times too fast. Its 20 activation energies are off by 7 kJ/mol (42%), which missed. In that order CCSD(T), which lacks that Ti case, is off by 6%, 16%, elevenfold, eightfold and 21%. Four more cases have no calculated rate. Nearly all the rates are of silanes and germanes, and none is of Mo, W, Ru, Rh or Ir, nor of an exchange between centres, a silylation, an addition to an oxo or a transfer of O.", "In 47 random cases with a rate, most of them small, a separate search from other random starts gave one over ten times higher in 1 (2%), by 300,000 times, and over ten times lower in 2.", "DFT refines only the potential's lowest saddle for a stage, unless that fails. ", "No site's model was checked against a measurement on a surface. So a small difference between two sites may be chance."], "molecules": {"HfCp2Cl2": {"spin": "singlet", "reacting_bonds": ["Hf–Cl 2.41 Å, order 1.03"], "charges_e": ["Hf +0.51"], "dipole_D": 4.73, "symmetry_number": 2}, "Si(NH2)3": {"spin": "doublet", "dipole_D": 0.23, "symmetry_number": 3}, "HfCp2Cl": {"spin": "doublet", "charges_e": ["Hf +0.39"], "dipole_D": 3.23, "symmetry_number": 2}, "SiCl(NH2)3": {"spin": "singlet", "reacting_bonds": ["Si–Cl 2.07 Å, order 1.10"], "charges_e": ["Si +0.44"], "dipole_D": 2.49, "symmetry_number": 1}}, "reaction_enthalpy_at_298_K_kJ_mol": {"ωB97M-V": -54.7, "PW6B95-D3(BJ)": -39.1, "PBE0-D3(BJ)": -44.4, "r²SCAN-D4": -40.5, "range": "15.6 kJ/mol, 35% of their mean size", "signs": "agree"}, "of_which_zero_point_kJ_mol": 1.9, "reaction_entropy_at_298_K_J_mol_K": 4.7, "ωB97M-V_reaction_free_energy_at_1_bar_kJ_mol": {"100 °C": -56.4, "200 °C": -56.8, "300 °C": -57.2, "400 °C": -57.6}, "paths": [{"whole_spin": "doublet", "tries": 336, "path": "The lowest that one search found. A lower one may exist.", "another_search": "Those tries were in two searches, of which the other gave a path that DFT didn't confirm whole.", "stages": [{"saddle_between": "the reactants' complex and the products' complex, by descents in DFT", "imaginary_mode_cm-1": "353i", "enthalpy_over_the_free_reactants_at_298_K_kJ_mol": {"ωB97M-V": 14.9, "PW6B95-D3(BJ)": 3.1, "PBE0-D3(BJ)": 1.7, "r²SCAN-D4": -1.4, "range": "16.3 kJ/mol, of values near zero", "signs": "too near zero to tell"}, "of_which_zero_point_kJ_mol": 2.4, "entropy_at_298_K_J_mol_K": -184.2, "parting": ["Hf–Cl 2.41 Å, order 0.91"], "forming": ["Si–Cl 2.82 Å, order 0.24"], "other_bonds_between_the_two": ["Hf–Si 4.19 Å, order 0.18"], "charge_on_the_first_reactants_atoms_e": -0.03, "spin_on_them": 0.42, "structure_Å": "Hf 0.00 0.00 0.00; C 1.36 0.76 -1.96; H 2.01 1.62 -1.83; C -0.01 0.81 -2.35; H -0.58 1.71 -2.55; C -0.50 -0.52 -2.38; H -1.52 -0.82 -2.63; C 0.55 -1.39 -2.00; H 0.49 -2.47 -1.92; C 1.70 -0.59 -1.73; H 2.68 -0.95 -1.42; C 1.25 -1.81 1.17; H 2.12 -2.25 0.68; C 1.25 -0.69 2.03; H 2.12 -0.10 2.32; C -0.09 -0.45 2.45; H -0.44 0.37 3.08; C -0.91 -1.44 1.85; H -1.99 -1.52 1.95; C -0.10 -2.26 1.04; H -0.43 -3.12 0.45; Cl 0.53 2.23 0.74; Cl -2.33 0.72 0.00; N -2.99 4.04 0.24; H -3.55 4.87 0.39; H -3.39 3.42 -0.45; Si -1.92 3.44 1.44; N -2.41 2.47 2.78; H -2.85 2.93 3.58; H -2.82 1.57 2.59; N -1.30 4.86 2.19; H -0.98 5.61 1.58; H -0.67 4.75 2.96"}], "lowest_complexes_found": [{"what": "the products' complex", "enthalpy_over_the_free_reactants_at_298_K_kJ_mol": {"ωB97M-V": -112.5, "PW6B95-D3(BJ)": -98.7, "PBE0-D3(BJ)": -100.8, "r²SCAN-D4": -90.6, "range": "21.9 kJ/mol, 22% of their mean size", "signs": "agree"}, "entropy_at_298_K_J_mol_K": -195.1, "parting": ["Hf–Cl 4.09 Å, order 0.00"], "forming": ["Si–Cl 2.06 Å, order 1.13"], "other_bonds_between_the_two": ["Hf–N 2.41 Å, order 0.37"], "charge_on_the_first_reactants_atoms_e": -0.33, "spin_on_them": 0.96}, {"what": "the reactants' complex", "enthalpy_over_the_free_reactants_at_298_K_kJ_mol": {"ωB97M-V": -29.6, "PW6B95-D3(BJ)": -28.2, "PBE0-D3(BJ)": -32.2, "r²SCAN-D4": -27.3, "range": "4.9 kJ/mol, 17% of their mean size", "signs": "agree"}, "entropy_at_298_K_J_mol_K": -173.3, "parting": ["Hf–Cl 2.42 Å, order 0.96"], "forming": ["Si–Cl 4.65 Å, order 0.00"], "charge_on_the_first_reactants_atoms_e": -0.04, "spin_on_them": 0.01}]}], "rates": {"caution": "Some of these results are doubtful; see the notes after them.", "°C": [100, 200, 300, 400], "log10_rate_constant_cm3_per_molecule_and_s": {"ωB97M-V": [-18.2, -17.7, -17.4, -17.1], "PW6B95-D3(BJ)": [-16.6, -16.4, -16.3, -16.2], "PBE0-D3(BJ)": [-16.4, -16.3, -16.2, -16.1], "r²SCAN-D4": [-16.0, -16.0, -15.9, -15.9], "range": [2.2, 1.7, 1.5, 1.2]}, "ωB97M-V_log10_chance_per_collision": [-8.7, -8.2, -7.9, -7.7], "ωB97M-V_limited_at_300_°C_by": "a saddle", "ωB97M-V_tunnelling_factor_at_the_highest_saddle": [1.1, 1.1, 1.0, 1.0], "notes_on_the_results": {"caution": ["The other search's path has no rate, and may lie lower, so the real rate may be far higher than the one given."]}}, "doubts": ["An open 5d shell has strong spin–orbit coupling, which is left out, and can move these energies by tens of kJ/mol.", "Some of these results are doubtful; see the notes after them."], "notes_on_the_results": {"doubts": ["Only one of the two searches found the lowest saddle on the potential, which isn't the one here, and it found no other near it. So this pair's saddles are easily missed, and a far lower one may exist.", "The other search's path has no rate, and may lie lower, so the real rate may be far higher than the one given."]}, "run_times": ["search over shapes, conformers and spins, with the learned potential OrbMol-v2, 4 runs (10 to 23 atoms): 23 to 182 s each on 4 vCPUs (AMD EPYC, Intel Xeon).", "ωB97X-D3(BJ) relaxations and vibrations, and single points in four functionals, in PySCF (23 atoms): 2,091 s on 16 vCPUs (AMD EPYC).", "ωB97X-D3(BJ) relaxations and vibrations, and single points in four functionals, in PySCF, 3 runs (10 to 22 atoms): 205 to 4,394 s each on 8 vCPUs (AMD EPYC, Intel Xeon).", "search for a reaction's path, with the learned potential OrbMol-v2, 2 runs (33 atoms): 1,114 to 4,074 s each on 16 vCPUs (AMD EPYC, Intel Xeon).", "ωB97X-D3(BJ) saddle search and vibrations, and single points in four functionals, in PySCF, 2 runs (33 atoms): 13,655 to 18,174 s each on 32 vCPUs (AMD EPYC).", "ωB97X-D3(BJ) relaxation of a complex, its vibrations, and single points in four functionals, in PySCF, 4 runs (33 atoms): 9,625 to 12,698 s each on 32 vCPUs (AMD EPYC, Intel Xeon)."]}